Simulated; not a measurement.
{"series": "Ordered monolayers: R = 12,12,12-trifluorododecyl; Si–H* + R–CH=CH₂ → Si–CH₂CH₂R*", "what_changes": "the face", "about": "These values are gathered from the members' own records, and the series may have further members that aren't given here. A pair of members is compared in the methods that have both. The methods disagree on it if two put it in opposite orders, each by more than any stated margin, and it's otherwise too close to tell if one is within that margin. Signs are counted likewise. A percentage is null where the mean size is within the margin. Agreement between methods doesn't show that they're right.", "quantities": [{"quantity": "the energy of the equation, per molecule, in eV", "methods_and_checks": ["Plane-wave PAW DFT in VASP 6.6.1, at 0 K with no vibrations. rev-vdW-DF2 relaxed the structures, and r²SCAN+rVV10, optB88-vdW and BEEF-vdW are single points on those. Each member's value is that of its density nearest to close packing, of up to three, leaving out any so crowded that a sparser layer is over 0.1 eV lower per molecule and lower even per area, and if possible any with an unbound molecule. Its note gives that density, which also moves its values. These calculations missed our marks against measured monolayers, as their changes of work function are off by 69 to 87%, mostly too negative, and their energies are unchecked. A second, harder search of 55 random layers found a packing over 0.1 eV lower for 3 of them, by up to 0.3 eV (16%). It moved their changes of work function, which depend strongly on the packing, by about 0.14 eV (12%) on average, and by up to 1.6 eV."], "members": [{"member": "Si(100)-(2×1), with one H on each dimer atom", "note": "At 3.38 molecules per nm².", "rev-vdW-DF2": -2.38, "r²SCAN+rVV10": -2.45, "optB88-vdW": -2.81, "BEEF-vdW": -2.08}, {"member": "Si(111), with one H on each top Si atom", "note": "At 3.91 molecules per nm².", "rev-vdW-DF2": -2.36, "r²SCAN+rVV10": -2.45, "optB88-vdW": -2.81, "BEEF-vdW": -1.95}], "agreement": {"margin": 0.1, "all methods": {"on_each_member's_sign": {"agree": 2, "disagree": 0}, "on_each_pair's_order": {"agree": 0, "disagree": 0, "too_close_to_tell": 1}}, "r²SCAN+rVV10 against rev-vdW-DF2": {"on_each_member's_sign": {"agree": 2, "disagree": 0}, "on_each_pair's_order": {"agree": 0, "disagree": 0, "too_close_to_tell": 1}, "mean_difference": -0.08, "mean_absolute_difference_as_percent_of_the_mean_size": 3.4, "mean_absolute_difference_in_changes_between_members_as_percent_of_their_mean_size": null}, "optB88-vdW against rev-vdW-DF2": {"on_each_member's_sign": {"agree": 2, "disagree": 0}, "on_each_pair's_order": {"agree": 0, "disagree": 0, "too_close_to_tell": 1}, "mean_difference": -0.44, "mean_absolute_difference_as_percent_of_the_mean_size": 18.6, "mean_absolute_difference_in_changes_between_members_as_percent_of_their_mean_size": null}, "BEEF-vdW against rev-vdW-DF2": {"on_each_member's_sign": {"agree": 2, "disagree": 0}, "on_each_pair's_order": {"agree": 0, "disagree": 0, "too_close_to_tell": 1}, "mean_difference": 0.355, "mean_absolute_difference_as_percent_of_the_mean_size": 15.0, "mean_absolute_difference_in_changes_between_members_as_percent_of_their_mean_size": null}}}, {"quantity": "the change of work function, in eV", "methods_and_checks": ["Plane-wave PAW DFT in VASP 6.6.1, at 0 K with no vibrations. rev-vdW-DF2 relaxed the structures, and r²SCAN+rVV10, optB88-vdW and BEEF-vdW are single points on those. Each member's value is that of its density nearest to close packing, of up to three, leaving out any so crowded that a sparser layer is over 0.1 eV lower per molecule and lower even per area, and if possible any with an unbound molecule. Its note gives that density, which also moves its values. These calculations missed our marks against measured monolayers, as their changes of work function are off by 69 to 87%, mostly too negative, and their energies are unchecked. A second, harder search of 55 random layers found a packing over 0.1 eV lower for 3 of them, by up to 0.3 eV (16%). It moved their changes of work function, which depend strongly on the packing, by about 0.14 eV (12%) on average, and by up to 1.6 eV."], "members": [{"member": "Si(100)-(2×1), with one H on each dimer atom", "note": "At 3.38 molecules per nm².", "rev-vdW-DF2": 0.5, "r²SCAN+rVV10": 0.52, "optB88-vdW": 0.51, "BEEF-vdW": 0.51}, {"member": "Si(111), with one H on each top Si atom", "note": "At 3.91 molecules per nm².", "rev-vdW-DF2": 0.36, "r²SCAN+rVV10": 0.38, "optB88-vdW": 0.37, "BEEF-vdW": 0.38}], "agreement": {"margin": 0.3, "all methods": {"on_each_member's_sign": {"agree": 2, "disagree": 0}, "on_each_pair's_order": {"agree": 0, "disagree": 0, "too_close_to_tell": 1}}, "r²SCAN+rVV10 against rev-vdW-DF2": {"on_each_member's_sign": {"agree": 2, "disagree": 0}, "on_each_pair's_order": {"agree": 0, "disagree": 0, "too_close_to_tell": 1}, "mean_difference": 0.02, "mean_absolute_difference_as_percent_of_the_mean_size": 4.7, "mean_absolute_difference_in_changes_between_members_as_percent_of_their_mean_size": null}, "optB88-vdW against rev-vdW-DF2": {"on_each_member's_sign": {"agree": 2, "disagree": 0}, "on_each_pair's_order": {"agree": 0, "disagree": 0, "too_close_to_tell": 1}, "mean_difference": 0.01, "mean_absolute_difference_as_percent_of_the_mean_size": 2.3, "mean_absolute_difference_in_changes_between_members_as_percent_of_their_mean_size": null}, "BEEF-vdW against rev-vdW-DF2": {"on_each_member's_sign": {"agree": 2, "disagree": 0}, "on_each_pair's_order": {"agree": 0, "disagree": 0, "too_close_to_tell": 1}, "mean_difference": 0.015, "mean_absolute_difference_as_percent_of_the_mean_size": 3.5, "mean_absolute_difference_in_changes_between_members_as_percent_of_their_mean_size": null}}}]}